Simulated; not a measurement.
{"formula": "Cs3LaP2S8", "space_group": "P2_1", "property": "orbital make-up of the electronic states", "method": {"name": "r²SCAN+rVV10, with Löwdin's projections of the states", "program": "our DFT code", "known_error": "In our tests on 61 crystals, our DFT code and VASP agreed within 0.05 eV on a centre and 1 point on a share nine times in ten, but another choice of orbitals often changes a share by 10 to 60% of itself, and typically moves a centre by 0.1 eV, or by 0.3 for an early metal's d and 0.7 for a metal's p."}, "notes": ["Our DFT code projects the states on free atoms' orbitals, made orthogonal by Löwdin's method, and our own script averages over energy, so counts and shares are approximate.", "A shell's centre is the mean energy of the middle 80% of its filled states, over all its element's atoms, and its marks are the means around their 10% and 90% points. Its count includes its share of the bonds, so a formally empty shell has one too.", "Energies are from the valence-band top, and states are counted down to −12 eV, or −17 for Cs 5p, La 5d, P 3p and S 3p. A shell may have gaps between its marks, so its centre is a mean and needn't be a level. Weight in a distant band can pull a mark far out, and the centre too.", "The shares of the highest filled and the lowest empty state are means over any states that are degenerate with them. Those within 0.3 eV can differ, since a flatter band nearby can outweigh that state.", "The rest of the states lies in shells that aren't named, such as most elements' outer s, or in no orbital, as between the atoms. Most metals' empty p shells aren't projected on, so their neighbours' counts and shares take in part of that weight.", "The empty d shell of Cs isn't projected on, so the other atoms' shares take in part of that weight.", "The d shell of La is wide enough to take in part of the neighbours' states, so its weight in the filled states can be too high.", "The f shell of La is empty in the free atom, so its count is mixed in from other states, and its weight in the filled states depends much on the projection.", "r²SCAN puts the empty f levels of La too low, so their share of the lowest empty states can be too high.", "These states are calculated without spin–orbit coupling, which would split Cs 5p.", "The remaining notes are on the crystal's structure and ground state.", "The gap in r²SCAN+rVV10 is typically 20 to 30% too narrow, by our tests."], "values": {"filled_shells": {"Cs 5p": {"electrons_per_atom": 6.0, "centre_eV": -7.58, "lower_mark_eV": -8.0, "upper_mark_eV": -7.0}, "La 5d": {"electrons_per_atom": 1.7, "centre_eV": null, "lower_mark_eV": null, "upper_mark_eV": -1.0}, "La 4f": {"electrons_per_atom": 0.2, "centre_eV": -1.4, "lower_mark_eV": -3.8, "upper_mark_eV": -0.5}, "P 3p": {"electrons_per_atom": 2.8, "centre_eV": null, "lower_mark_eV": null, "upper_mark_eV": -4.4}, "S 3p": {"electrons_per_atom": 4.7, "centre_eV": -2.12, "lower_mark_eV": -5.7, "upper_mark_eV": -0.5}}, "shares_within_0.3_eV_of_the_valence_band_top_percent": {"S 3p": 97, "the rest": 2}, "shares_within_0.3_eV_of_the_conduction_band_bottom_percent": {"S 3p": 29, "La 5d": 20, "La 4f": 16, "P 3p": 3, "the rest": 32}, "shares_of_the_highest_filled_state_percent": {"S 3p": 98, "La 4f": 1, "the rest": 2}, "shares_of_the_lowest_empty_state_percent": {"S 3p": 33, "La 5d": 15, "La 4f": 14, "P 3p": 1, "the rest": 37}}, "structure": {"cell": {"a": 10.028, "b": 6.91, "c": 11.714, "beta": 90.01}, "sites": [["Cs", "2a", 0.0975, -0.0049, 0.3448], ["Cs", "2a", 0.1325, 0.5, 0.0811], ["Cs", "2a", 0.3439, 0.4944, 0.5584], ["La", "2a", 0.3941, 0.9797, 0.8503], ["P", "2a", 0.1348, -0.0025, 0.6903], ["P", "2a", 0.4049, 0.0154, 0.1615], ["S", "2a", 0.0441, 0.5, 0.3868], ["S", "2a", 0.1547, 0.755, 0.7921], ["S", "2a", 0.1625, 0.236, 0.7931], ["S", "2a", 0.2382, 0.0022, 0.0615], ["S", "2a", 0.301, 0.9927, 0.5882], ["S", "2a", 0.3965, 0.2504, 0.2672], ["S", "2a", 0.4197, 0.7682, 0.2558], ["S", "2a", 0.4344, 0.5576, 0.945]], "relaxed_in": "r²SCAN+rVV10", "starting_structure": "a guess, made by putting other elements into another crystal's structure, and relaxing or resizing it with learned potentials"}, "ground_state": {"method": "r²SCAN+rVV10", "program": "our DFT code", "energy_above_hull_meV_per_atom": 0, "magnetic_order": "none"}, "notes_on_the_results": {"notes": ["Part of La 5d lies far down, among the s bands, which pull its lower mark down to −12.1 eV, and can pull its centre too, which comes out at −3.42 eV, so neither is given as a value.", "Part of P 3p lies far down, among the s bands, which pull its lower mark down to −12.8 eV, and can pull its centre too, which comes out at −7.63 eV, so neither is given as a value.", "The highest energy at which Cs 5p holds most of the states is −6.90 eV, and the next band begins 1.60 eV above that."]}, "run_times": {"this_property": ["Our DFT code, r²SCAN+rVV10 single point with density of states (28 atoms, 36 k-points, 240-point k-mesh for the density of states): 4.8 min on 16 vCPUs (Intel Xeon)."]}}